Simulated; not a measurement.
{"formula": "Ti6IrAs2", "space_group": "P-62m", "property": "magnetic ground state among collinear orders", "method": {"name": "r²SCAN", "program": "dft", "known_error": "On metals with no moment on V to Ni or in an f shell in our tests, it told rightly whether a magnet has a net moment or is an antiferromagnet in 4 of 7, gave moments to 7 of 18 that have no magnetic order, and made weak magnets' moments several times too large. Its competing phases and elements may have used any of our builds. Put on one zero, their energies agreed within 0.13 meV per atom in nine of ten, but about one magnetic run in fifty ended in another state."}, "notes": ["The moments are spins alone, and a site's is that within a sphere whose radius is about 0.4 of its atom's shortest bond.", "A label such as Ti1 counts that element's sites, in the structure's order.", "The values with spin–orbit coupling rest on a further run, with no atom moved and the spins started along c. All the others leave it out."], "caution": "Some of these results are doubtful; see the notes after them.", "structure": {"cell": {"a": 7.052, "c": 3.386}, "sites": [["Ti", "3f", 0.4127, 0, 0], ["Ti", "3g", 0.7385, 0, 0.5], ["Ir", "1a", 0, 0, 0], ["As", "2d", "1/3", "2/3", 0.5]], "relaxed_in": "r²SCAN", "starting_structure": "a guess, made by putting other elements into a structure that a learned potential had relaxed, and scaling its cell"}, "values": {"magnetic_order": "antiferromagnetic", "kind_of_order_is_decided_in_this_method": true, "net_moment_μB_per_formula_unit": 0.0, "site_moments_μB": {"Ti1": [0.46, -0.46, 0.25, -0.25]}, "with_spin_orbit": {"sizes_of_spin_moments_μB": {"Ti": {"from": 0.0, "to": 0.45}}}, "without_it_on_the_same_k_points": {"sizes_of_spin_moments_μB": {"Ti": {"from": 0.0, "to": 0.46}}}, "list_of_orders": [{"order": "the ground state's order (spins opposed in all of the Ti1–Ti1 pairs at 3.38 Å and 2/3 at 3.69 Å)", "energy_meV_per_magnetic_atom": -4.4}, {"order": "spins opposed in all of the Ti1–Ti1 pairs at 3.38 Å and none at 3.69 Å (0.2 μB on Ti)", "energy_meV_per_magnetic_atom": -1.0}, {"order": "no moments", "energy_meV_per_magnetic_atom": 0}]}, "ground_state": {"method": "r²SCAN", "program": "dft", "energy_above_hull_meV_per_atom": 49}, "notes_on_the_results": {"notes": ["By their coarse meshes of k-points, the list's energies can be several meV off.", "Spins are opposed in all of the Ti1–Ti1 pairs at 3.39 Å and in 2/3 at 3.68 Å. DFT often gives a metal weak moments that the real one lacks, so this one's may not be real.", "This is the lowest state found from 11 collinear starts. The list's distances and energies, per magnetic atom, are from rougher runs with fewer k-points, on the structure relaxed from parallel spins. With the two compared states relaxed and with the full k-points, this state lies 4.5 meV per magnetic atom below the state without moments. The atoms that count as magnetic here are half of the Ti.", "In its magnetic order, a distortion strains the crystal by up to 0.2%, which is averaged out in the structure that is given."]}}